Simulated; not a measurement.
{"formula": "YRhTeO6", "space_group": "P-31c", "property": "lattice thermal conductivity", "of": {"temperature_K": 300}, "method": {"name": "the phonons' Boltzmann equation with three-phonon, four-phonon and isotope scattering, and wave-like tunnelling between branches, on forces from r²SCAN", "program": "The DFT code, phono3py 4.13 and FourPhonon 1.3, with our own scripts for the force constants", "known_error": "In our test of r²SCAN near 300 K on 44 crystals that are bonded in three dimensions, it lay typically 13% above single crystals' measured values and 50% above polycrystals', and one in ten was off by a factor of 2."}, "notes": ["The conductivity is a mean over directions, for the perfect lattice as it is at 0 K, whether or not that survives to this temperature.", "The force constants were fitted to the forces in 78 randomly displaced supercells, with Born charges found by perturbation theory with r²SCAN.", "The strongest bonds set the cubic forces' share, which says little of a loosely held atom.", "The carriers' medians are weighted by the heat that each mode carries, and that of the free path needn't be the product of the other two. These medians follow whichever modes still carry the heat, so more scattering can raise them.", "Branches are counted from the lowest at each wavevector.", "The phonons' mesh has 405 wavevectors, and a listed mode's share of the heat is that of all its equivalent wavevectors together. The modes nearest Γ also stand for the longer waves that the mesh misses, so their shares, and those of the lowest frequencies, depend on the mesh.", "Tunnelling between branches is in the conductivity, and is left out of the shares of the heat and of the medians.", "The crystal is taken as perfectly ordered, and any mixing of its elements on one kind of site, as in a solid solution, would usually lower the conductivity, and greatly if their masses differ widely.", "Wavevectors q are in the reciprocal axes of the conventional cell.", "The values leave out spin–orbit coupling.", "The remaining notes are on the crystal's structure and ground state.", "In our tests on compounds of Rh, Ir, Pd, Pt or Au with oxygen or a halogen, the gap in r²SCAN was typically 30 to 50% narrower than HSE06's, which may itself be too wide."], "values": {"conductivity_W_per_m_K": 14, "conductivity_by_axis_W_per_m_K": {"a": 16, "b": 16, "c": 9.4}, "isotopically_pure_conductivity_W_per_m_K": 14, "conductivity_in_100_nm_grains_W_per_m_K": 8.0, "conductivity_by_axis_within_one_100_nm_grain_W_per_m_K": {"a": 9.1, "b": 9.1, "c": 5.8}, "frequency_below_which_heat_is_carried_in_100_nm_grains_cm-1": {"50%": 97, "90%": 232}, "percent_of_heat_by_the_lowest_three_branches_in_100_nm_grains": 49, "lattice_thermal_diffusivity_mm2_per_s": 5.6, "isochoric_heat_capacity_MJ_per_m3_K": 2.43, "heat_carriers": {"median_free_path_nm": 56, "median_speed_km_per_s": 3.1, "median_lifetime_ps": 16, "percent_of_heat_capacity_that_carries_half_the_heat": 1.3}, "frequency_below_which_heat_is_carried_cm-1": {"50%": 74, "90%": 177}, "percent_of_heat_by_frequency_cm-1": {"0 to 50": 20, "50 to 75": 31, "75 to 100": 18, "100 to 125": 12, "125 to 150": 6, "150 to 175": 4, "175 to 200": 3, "200 to 225": 1, "225 to 250": 1, "over 250": 5}, "percent_of_heat_by_branch": {"1": 24, "2": 16, "3": 25, "4": 6, "5": 10, "6": 4, "7 to 54": 16}, "modes_that_carry_the_most_heat": [{"branch": 3, "at": "q = (1/9, 0, 0)", "equivalent_wavevectors": 6, "frequency_cm-1": 57, "speed_km_per_s": 6.8, "lifetime_ps": 59, "percent_of_heat": 10.5}, {"branch": 1, "at": "q = (1/9, 0, 1/5)", "equivalent_wavevectors": 12, "frequency_cm-1": 33, "speed_km_per_s": 3.2, "lifetime_ps": 85, "percent_of_heat": 5.4}, {"branch": 3, "at": "q = (1/9, 0, 1/5)", "equivalent_wavevectors": 12, "frequency_cm-1": 70, "speed_km_per_s": 6.2, "lifetime_ps": 20, "percent_of_heat": 4.7}, {"branch": 1, "at": "q = (1/9, 0, 0)", "equivalent_wavevectors": 6, "frequency_cm-1": 27, "speed_km_per_s": 3.1, "lifetime_ps": 95, "percent_of_heat": 3.5}, {"branch": 2, "at": "q = (1/9, 0, 1/5)", "equivalent_wavevectors": 12, "frequency_cm-1": 37, "speed_km_per_s": 3.6, "lifetime_ps": 36, "percent_of_heat": 3.0}, {"branch": 3, "at": "q = (0, 0, 1/5)", "equivalent_wavevectors": 2, "frequency_cm-1": 37, "speed_km_per_s": 5.3, "lifetime_ps": 67, "percent_of_heat": 2.1}, {"branch": 1, "at": "q = (1/9, 0, 2/5)", "equivalent_wavevectors": 12, "frequency_cm-1": 48, "speed_km_per_s": 2.9, "lifetime_ps": 44, "percent_of_heat": 1.9}, {"branch": 2, "at": "q = (1/9, 0, 0)", "equivalent_wavevectors": 6, "frequency_cm-1": 32, "speed_km_per_s": 3.9, "lifetime_ps": 29, "percent_of_heat": 1.7}], "heat_capacity_weighted_anharmonic_linewidth_percent_of_frequency": 0.7, "cubic_forces_at_classical_thermal_displacements_percent_of_harmonic": 13, "four_phonon_percent_of_heat_carrying_phonons_scattering": 3, "tunnelling_percent_of_conductivity": 2}, "structure": {"cell": {"a": 5.188, "c": 9.68}, "sites": [["Y", "2b", 0, 0, 0], ["Rh", "2c", "1/3", "2/3", 0.25], ["Te", "2d", "2/3", "1/3", 0.25], ["O", "12i", 0.0137, 0.3637, 0.6392]], "relaxed_in": "r²SCAN", "starting_structure": "a guess, made by putting other elements into another crystal's structure, and relaxing or resizing it with learned potentials"}, "ground_state": {"method": "r²SCAN", "program": "dft", "energy_above_hull_meV_per_atom": 0, "magnetic_order": "none"}, "notes_on_the_results": {"notes": ["The conductivity would be 3% higher without four-phonon scattering, and 1% higher in the relaxation-time approximation.", "Our own correction for the longest sound waves, which phono3py's mesh samples poorly, gives 14% of the conductivity.", "The grains' walls are taken to scatter every phonon. The conductivity in grains includes 0.27 W/(m K) of tunnelling, which was calculated again with the walls' scattering added to the modes' widths. The values by axis within one grain include tunnelling.", "By the fitted force constants, the lowest optical mode at Γ is 99 cm⁻¹, moving the atoms mostly perpendicular to c, with 39% of its kinetic energy on Te, 34% on Rh and 27% on O; and the lowest mode of the waves that double the cell, at A, is 61 cm⁻¹, moving the atoms mostly perpendicular to c, with 32% of its kinetic energy on Te, 26% on Rh, 23% on O and 19% on Y. A mode can be low because its atoms are heavy, so these shares needn't show which atom is held most loosely.", "A separate calculation of its harmonic spectrum, by frozen waves, found no imaginary mode at its own wavevectors."]}, "run_times": {"this_property": ["Drawing of randomly displaced supercells: 2 s on 4 vCPUs (AMD EPYC).", "r²SCAN single point, 76 runs: from 7 s (54 atoms, 2×2×2 k-mesh) to 19 s (90 atoms, 2×2×2 k-mesh) on 16 vCPUs (AMD EPYC), summing to 15 min.", "r²SCAN single point, 6 runs (54 atoms, 6 k-points): 17 to 19 s each on 4 vCPUs (AMD EPYC), summing to 1.8 min.", "r²SCAN DFPT permittivity and Born charges with their ground state (18 atoms, 75 k-points, further k-points of its own for the field's response): 15 s on 16 vCPUs (AMD EPYC).", "phono3py and FourPhonon, phonon Boltzmann transport with three-phonon scattering and randomly sampled four-phonon processes, after a fit of force constants to given forces (18 atoms, 405 three-phonon q-points): 2.8 min on 16 vCPUs (AMD EPYC).", "Together these used 4.9 vCPU-hours."]}}